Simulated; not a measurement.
{"formula": "Nb2Ru5Si", "space_group": "Pbam", "property": "orbital make-up of the electronic states", "method": {"name": "r²SCAN, with Löwdin's projections of the states", "program": "our DFT code", "known_error": "In our tests on 61 crystals, our DFT code and VASP agreed within 0.05 eV on a centre and 1 point on a share nine times in ten, but another choice of orbitals often changes a share by 10 to 60% of itself, and typically moves a centre by 0.1 eV, or by 0.3 for an early metal's d and 0.7 for a metal's p."}, "notes": ["Our DFT code projects the states on free atoms' orbitals, made orthogonal by Löwdin's method, and our own script averages over energy, so counts and shares are approximate.", "A shell's centre is the mean energy of the middle 80% of its filled states, over all its element's atoms, and its marks are the means around their 10% and 90% points. Its count includes its share of the bonds, so a formally empty shell has one too.", "Energies are from the Fermi level, and states are counted down to −12 eV, or −17 for Nb 4d and Si 3p. A shell may have gaps between its marks, so its centre is a mean and needn't be a level. Weight in a distant band can pull a mark far out, and the centre too.", "Densities of states are of both spins, and are converged to about 5%, except beside narrow peaks and in dips. Those at the Fermi level are averaged over about 0.1 eV, so beside a steep edge they take in its tail.", "The rest of the states lies in shells that aren't named, such as most elements' outer s, or in no orbital, as between the atoms. Most metals' empty p shells aren't projected on, so their neighbours' counts and shares take in part of that weight."], "structure": {"cell": {"a": 5.367, "b": 10.42, "c": 4.081}, "sites": [["Nb", "4g", 0.165, 0.1392, 0], ["Ru", "2b", 0, 0, 0.5], ["Ru", "4g", 0.176, 0.3934, 0], ["Ru", "4h", 0.0958, 0.7413, 0.5], ["Si", "2d", 0, 0.5, 0.5]], "relaxed_in": "r²SCAN", "starting_structure": "a guess, made by putting other elements into another crystal's structure, and relaxing or resizing it with learned potentials"}, "values": {"filled_shells": {"Nb 4d": {"electrons_per_atom": 4.0, "centre_eV": -3.22, "lower_mark_eV": -5.3, "upper_mark_eV": -0.9}, "Ru 4d": {"electrons_per_atom": 7.3, "centre_eV": -2.73, "lower_mark_eV": -5.0, "upper_mark_eV": -0.7}, "Si 3p": {"electrons_per_atom": 2.8, "centre_eV": -4.22, "lower_mark_eV": -6.0, "upper_mark_eV": -1.3}}, "states_at_the_fermi_level_per_eV_per_atom": 0.54, "mean_states_per_eV_per_atom_in_ranges_from_the_fermi_level": {"−1.5 to 0 eV": 1.02, "−0.3 to 0 eV": 0.62, "0 to 0.3 eV": 0.46, "0 to 1.5 eV": 0.48}, "shares_at_the_fermi_level_percent": {"Ru 4d": 74, "Nb 4d": 12, "Si 3p": 3, "the rest": 11}, "states_at_the_fermi_level_per_eV_per_atom_of_its_element": {"Nb 4d": 0.26, "Ru 4d": 0.63, "Si 3p": 0.14}}, "ground_state": {"method": "r²SCAN", "program": "our DFT code", "energy_above_hull_meV_per_atom": 0, "magnetic_order": "none"}, "notes_on_the_results": {"notes": ["Within 1.5 eV of the Fermi level the density of states, per eV and atom and averaged over about 0.1 eV, is highest (1.35) at −1.45 eV. Within 1.5 eV of the Fermi level it is lowest (0.29) at +1.20 eV."]}, "run_times": {"this_property": ["Our DFT code, r²SCAN single point with density of states (16 atoms, 252 k-points, 1,344-point k-mesh for the density of states): 62 s on 16 vCPUs (AMD EPYC)."]}}